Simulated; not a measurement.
{"formula": "HfTa2Sb", "space_group": "Cmcm", "property": "Bader charges", "method": {"name": "r²SCAN, with Bader's analysis of the density", "program": "our DFT code", "known_error": "In our tests on over 100 crystals, our DFT code's and VASP's mean charges of an element differed by 0.01 e in the median, and by about 0.3 e at most, in perchlorates, where our DFT code's match a calculation with all the electrons."}, "notes": ["Sites are numbered by element in the order of the structure's list, and are given only where an element's atoms differ by 0.05 e or more.", "A Bader charge is not an oxidation state: in a salt it's usually smaller, and in an alloy it also counts how the atoms share the space.", "Our own script averages the atoms' charges, and gives any maximum of the density on a bond between two like atoms of a non-metal or metalloid to those atoms.", "Electrons between the atoms, as in an electride, count as an atom's unless the density has a maximum there.", "The values leave out spin–orbit coupling."], "values": {"mean_charges_e": {"Hf": 1.2, "Ta": 0.17, "Sb": -1.54}, "charges_of_unlike_sites_e": {"Ta1": 0.12, "Ta2": 0.21}, "mean_basin_volumes_Å3": {"Hf": 16.7, "Ta": 17.9, "Sb": 27.1}}, "structure": {"cell": {"a": 3.574, "b": 19.752, "c": 4.51}, "sites": [["Hf", "4c", 0, 0.1896, 0.25], ["Ta", "4c", 0, 0.5623, 0.25], ["Ta", "4c", 0, 0.9478, 0.25], ["Sb", "4c", 0, 0.3365, 0.25]], "relaxed_in": "r²SCAN", "starting_structure": "a guess, made by putting other elements into another crystal's structure, and relaxing or resizing it with learned potentials"}, "ground_state": {"method": "r²SCAN", "program": "our DFT code", "energy_above_hull_meV_per_atom": 0, "magnetic_order": "none"}, "run_times": {"this_property": ["Our DFT code, r²SCAN single point with Bader charges (8 atoms, 540 k-points): 45 s on 4 vCPUs (AMD EPYC)."]}}